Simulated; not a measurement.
{"formula": "CaSn2O5", "space_group": "P-1", "property": "effective masses", "method": {"name": "r²SCAN without spin–orbit coupling or phonons, as the bare bands' conductivity masses, averaged over each edge's carriers at 300 K", "program": "The DFT code and BoltzTraP2 26.3.1", "known_error": "We have no test on bands as narrow as its holes', whose masses depend strongly on the functional, and whose real carriers often hop as small polarons, while in our tests the electrons' masses of 12 semiconductors were 8% off HSE06's."}, "notes": ["A carrier's mass is the harmonic mean over directions.", "The distance to the next band is the least at one k-point, among the states within 0.1 eV of the edge.", "Coordinates of k are in the reciprocal axes of the conventional cell.", "The remaining notes are on the crystal's structure and ground state.", "The gap of an oxide of Zn, Cd, In or tetravalent Sn in r²SCAN is often half the real one."], "caution": "The crystal's structure or ground state is in some doubt; see the notes after the results.", "values": {"electron_mass_mₑ": 0.34, "electron_masses_by_direction_mₑ": {"at 13° from b": 0.32, "at 14° from the normal to the bc plane": 0.34, "at 8° from the normal to the ab plane": 0.37}, "electron_density_of_states_mass_mₑ": 0.34, "effective_density_of_conduction_states_at_300_K_per_cm3": 4.9e+18, "conduction_bottom_at": "Γ", "distance_to_the_next_conduction_band_eV": 2.64, "hole_mass_mₑ": 4.3, "hole_masses_by_direction_mₑ": {"at 6° from [11−1]": 2.6, "at 23° from the normal to the ac plane": 5.1, "at 14° from a": 8.4}, "hole_density_of_states_mass_mₑ": 7.6, "effective_density_of_valence_states_at_300_K_per_cm3": 5.2e+20, "valence_top_at": "near k = (0.05, 0.52, −0.33)", "distance_to_the_next_valence_band_eV": 0.0}, "structure": {"cell": {"a": 5.417, "b": 6.108, "c": 7.461, "alpha": 108.29, "beta": 92.13, "gamma": 114.24}, "sites": [["Ca", "2i", 0.3464, 0.7024, 0.2499], ["Sn", "1a", 0, 0, 0], ["Sn", "1b", 0, 0, 0.5], ["Sn", "2i", 0.3706, 0.7363, 0.7628], ["O", "2i", 0.0256, 0.669, 0.871], ["O", "2i", 0.2032, 0.0309, 0.2626], ["O", "2i", 0.263, 0.8581, 0.5656], ["O", "2i", 0.3036, 0.371, 0.6477], ["O", "2i", 0.407, 0.1786, 0.9767]], "relaxed_in": "r²SCAN", "starting_structure": "a guess, made by putting other elements into another crystal's structure, and relaxing or resizing it with learned potentials"}, "ground_state": {"method": "r²SCAN", "program": "dft", "energy_above_hull_meV_per_atom": 68, "magnetic_order": "none"}, "notes_on_the_results": {"notes": ["The remaining notes are on the crystal's structure and ground state.", "Learned potentials relaxed some other structures of this formula and put them higher, and DFT didn't calculate them, so one may still be lower."]}, "run_times": {"this_property": ["r²SCAN single point with band energies, 5 runs (16 atoms, 60 k-points): from 10 s (bands at 141 k-points) to 12 s (bands at 320 k-points) on 16 vCPUs (AMD EPYC), summing to 53 s.", "r²SCAN single point with band energies (16 atoms, 60 k-points, bands at 1 k-point): 8 s on 4 vCPUs (AMD EPYC).", "BoltzTraP2, band interpolation and Boltzmann transport (16 atoms, 6 bands, 670 irreducible k-points): 12 s on 4 vCPUs (AMD EPYC).", "Together these used 15 vCPU-minutes."]}}